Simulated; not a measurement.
{"reaction": "WCl4I2 + HI → WCl3I3 + HCl", "what": "Protolysis in the gas: the I of HI takes the place of Cl on W, and that leaves with its H.", "about": "One reaction of two uncharged molecules in the gas. The first is a precursor for atomic layer or chemical vapour deposition, a fragment of one or the product of its earlier exchanges, and the other a co-reactant, etchant, by-product or radical that it may meet. Such reactions run where doses overlap, and are only analogues of those on a surface. The reaction was listed by rule, so the same pair may react faster in another way, and its molecules may never have been made. Each is taken as a monomer, though some, such as BH3 and many of Al's, dimerise. Formulas show which atoms are joined, and no multiple bonds.", "method": {"program": "PySCF 2.15.1, in Gaussian basis sets with density fitting. Elements beyond Kr have scalar-relativistic core potentials, and lighter ones no relativity.", "search": "The learned potential OrbMol-v2 searched each molecule's shapes, conformers and spins. It sought the path from random guesses with the bonds half made, and by drawing the free molecules together, and followed each saddle down on both sides. Isomers of one complex are taken to interconvert freely.", "structures": "The lowest few forms of each molecule and the lowest path's saddles were relaxed in ωB97X-D3(BJ), in def2-TZVP with def2-SVP on C and H. So were that path's intermediates, and the reactants' complex and the deepest one where the potential binds them by over 34 kJ/mol, in one whole spin. That functional also gave the harmonic vibrations (by finite differences), the dipoles, the Mayer bond orders and the Hirshfeld charges, whose free atoms are spherical, spin-restricted Hartree–Fock ones.", "energies": "Single points on those structures in def2-TZVPD, with no counterpoise correction. ωB97M-V is the main method, and each molecule has the spin that is lowest in it. Open shells are unrestricted, and so is a singlet saddle, pair's complex or molecule with a partly filled d shell, where ωB97X-D3(BJ) finds that lower. Those states were tested for stability only in that functional, from which the others start. The d⁰ molecules of Cr, Ru and Os were tested too, unless a doubt says otherwise, but are taken as open shells only where all four functionals prefer that by 8 kJ/mol or more, since exact exchange favours it. Other singlet molecules are restricted and untested. r²SCAN has no exact exchange, and usually puts barriers too low. Spin–orbit coupling is left out, but for the levels of free O, OH and halogen atoms, which are from separate first-order PBE0 runs in our DFT code.", "CCSD(T)": "On restricted Hartree–Fock orbitals with a frozen core, in def2-TZVPP, plus MP2's change on going to def2-QZVPP. It isn't extrapolated to a complete basis. Transition metals' outer s and p shells, and the d shells of Ga to Br and In to I, are correlated in these valence bases with no counterpoise correction, which overbinds their saddles and complexes (by up to 26 kJ/mol, or 39%, in a few tests in MP2).", "thermal_terms": "Ideal gases at 1 bar, of rigid rotors with unscaled harmonic vibrations, each in one conformer. The entropy of modes under about 100 cm⁻¹ is damped by Grimme's formula. All the methods share these terms."}, "known_errors": ["Against measurements on small molecules, ωB97M-V missed three of our five marks. Its reaction enthalpies are off by 7 kJ/mol on average (8%) in 27 cases with no transition metal, which passed, and by 20 (24%) in 14 with one, which missed. Its 16 rates of abstraction are off threefold on average, which passed. Its 12 other rates are off twentyfold, and their changes between like cases by 106%, which missed. The worst are its only two of transition metals: Ti(NMe2)4 with NH3 is ten million times too slow, for no known reason, and Fe(CO)4 with H2, which changes spin, 20,000 times too fast. Its 20 activation energies are off by 7 kJ/mol (42%), which missed. In that order CCSD(T), which lacks that Ti case, is off by 6%, 16%, elevenfold, eightfold and 21%. Four more cases have no calculated rate. Nearly all the rates are of silanes and germanes, and none is of Mo, W, Ru, Rh or Ir, nor of an exchange between centres, a silylation, an addition to an oxo or a transfer of O.", "In 47 random cases with a rate, most of them small, a separate search from other random starts gave one over ten times higher in 1 (2%), by 300,000 times, and over ten times lower in 2.", "DFT refines only the potential's lowest saddle for a stage, unless that fails. "], "molecules": {"WCl4I2": {"spin": "singlet", "reacting_bonds": ["W–Cl 2.28 Å, order 1.16"], "charges_e": ["W +0.48"], "dipole_D": 0.0, "symmetry_number": 8}, "HI": {"spin": "singlet", "reacting_bonds": ["H–I 1.61 Å, order 0.99"], "dipole_D": 0.51, "symmetry_number": 1}, "WCl3I3": {"spin": "singlet", "reacting_bonds": ["W–I 2.70 Å, order 1.08"], "charges_e": ["W +0.42"], "dipole_D": 0.38, "symmetry_number": 2}, "HCl": {"spin": "singlet", "reacting_bonds": ["H–Cl 1.28 Å, order 0.99"], "dipole_D": 1.26, "symmetry_number": 1}}, "reaction_enthalpy_at_298_K_kJ_mol": {"ωB97M-V": 15.9, "PW6B95-D3(BJ)": 9.9, "PBE0-D3(BJ)": 12.4, "r²SCAN-D4": 25.8, "CCSD(T)": 3.2, "range": "22.6 kJ/mol, 168% of their mean size", "signs": "agree"}, "of_which_zero_point_kJ_mol": 1.7, "reaction_entropy_at_298_K_J_mol_K": 10.4, "ωB97M-V_reaction_free_energy_at_1_bar_kJ_mol": {"100 °C": 12.3, "200 °C": 11.7, "300 °C": 11.1, "400 °C": 10.6}, "paths": [{"whole_spin": "singlet", "tries": 192, "path": "The lowest found, which DFT didn't confirm whole, so it has no rate. A lower one may exist.", "stages": [{"no_saddle_in_DFT": "The potential has one between the reactants' complex and the products' complex. DFT converged one from it, but its descents didn't reach those minima.", "electronic_energy_of_the_potentials_saddle_over_the_free_reactants_kJ_mol": {"ωB97M-V": 93.3, "PW6B95-D3(BJ)": 95.2, "PBE0-D3(BJ)": 92.7, "r²SCAN-D4": 105.1, "range": "12.4 kJ/mol, 13% of their mean size", "signs": "agree"}}]}], "run_times": ["search over shapes, conformers and spins, with the learned potential OrbMol-v2, 4 runs (2 to 7 atoms): 7 to 22 s each on 4 vCPUs (AMD EPYC, Intel Xeon).", "ωB97X-D3(BJ) relaxations and vibrations, and single points in four functionals, in PySCF (7 atoms): 1,878 s on 8 vCPUs (AMD EPYC).", "ωB97X-D3(BJ) relaxations and vibrations, and single points in four functionals, in PySCF, 2 runs (2 atoms): 8 to 11 s each on 4 vCPUs (AMD EPYC).", "ωB97X-D3(BJ) relaxations and vibrations, and single points in four functionals, in PySCF (7 atoms): 2,702 s on 16 vCPUs (AMD EPYC).", "search for a reaction's path, with the learned potential OrbMol-v2, 2 runs (9 atoms): 164 to 307 s each on 16 vCPUs (AMD EPYC).", "ωB97X-D3(BJ) saddle search and vibrations, and single points in four functionals, in PySCF (9 atoms): 12,050 s on 16 vCPUs (AMD EPYC).", "CCSD(T) in a triple-zeta basis, and MP2 in that and a quadruple-zeta one, in PySCF (7 atoms): 3,622 s on 16 vCPUs (AMD EPYC).", "CCSD(T) in a triple-zeta basis, and MP2 in that and a quadruple-zeta one, in PySCF, 2 runs (2 atoms): 4 to 5 s each on 4 vCPUs (AMD EPYC).", "CCSD(T) in a triple-zeta basis, and MP2 in that and a quadruple-zeta one, in PySCF (7 atoms): 4,699 s on 32 vCPUs (AMD EPYC)."]}